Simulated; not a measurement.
{"series": "Adsorption of SiH2Cl2 on hydroxylated Al₂O₃, beyond DFT", "what_changes": "its form and face", "about": "These values are gathered from the members' own records, and the series may have further members that aren't given here. A pair of members is compared in the methods that have both. The methods disagree on it if two put it in opposite orders, each by more than any stated margin, and it's otherwise too close to tell if one is within that margin. Signs are counted likewise. A percentage is null where the mean size is within the margin. Agreement between methods doesn't show that they're right.", "quantities": [{"quantity": "adsorption energy, in eV", "methods_and_checks": ["Plane-wave PAW DFT, with one adsorbate in a periodic slab's cell. A learned potential proposed the poses, r²SCAN+rVV10 relaxed the best, and the other functionals took its lowest structure, which they relaxed again on metals and left as it was elsewhere, so another form may be lower in them. Each value is for the lowest structure found in which the adsorbate stays whole, counted from the clean slab and the free adsorbate, and is negative for binding. A member that reacted in every start, or in effect in its lowest structure, is missing. Reactions weren't searched for and no barrier was calculated, so a member with no remark on a lower product may be only metastable too. Members can also differ in their cell, as each one's coverage shows, and unlike surfaces in their slab's thickness and in how fully they're ended. The methods beyond DFT are single points on r²SCAN+rVV10's structures. The RPA takes the whole slab and PBEsol's orbitals, and rSE adds renormalised single excitations. A CCSD(T)-corrected value is RPA+rSE's on the slab, or failing that r²SCAN+rVV10's, plus CCSD(T)'s difference from it on a capped cluster."], "members": [{"member": "hydroxylated α-Al₂O₃(0001), with 15.3 bridging OH per nm²", "note": "0.7 per nm²; Si bonded to the surface's O at 1.74 Å, hydrogen-bonded, with 1 Al–O bond of the slab opened; in r²SCAN+rVV10 its class is unchecked against measurements; in RPA+rSE its class is unchecked against measurements; a value beyond DFT has a doubt", "RPA+rSE": -0.42, "RPA": -0.19, "r²SCAN+rVV10": -0.57, "rev-vdW-DF2": -0.52, "RPBE-D3": -0.51, "HSE06-D3": -0.73, "ωB97M-V": -0.55}, {"member": "amorphous Al₂O₃ with 7.2 OH per nm²", "note": "0.9 per nm²; Si bonded to the surface's O at 1.87 Å, hydrogen-bonded, with 1 O–H bond of the slab opened; counted from a metastable form of the clean slab; in r²SCAN+rVV10 its class is unchecked against measurements; in RPA+rSE its class is unchecked against measurements", "RPA+rSE": -1.02, "RPA": -0.77, "r²SCAN+rVV10": -1.12, "rev-vdW-DF2": -0.94, "RPBE-D3": -0.93, "HSE06-D3": -1.24, "ωB97M-V": -1.15}], "agreement": {"margin": 0.05, "all methods": {"on_each_member's_sign": {"agree": 2, "disagree": 0}, "on_each_pair's_order": {"agree": 1, "disagree": 0}}, "RPA against RPA+rSE": {"on_each_member's_sign": {"agree": 2, "disagree": 0}, "on_each_pair's_order": {"agree": 1, "disagree": 0}, "mean_difference": 0.24, "mean_absolute_difference_as_percent_of_the_mean_size": 33.3, "mean_absolute_difference_in_changes_between_members_as_percent_of_their_mean_size": 3.3}, "r²SCAN+rVV10 against RPA+rSE": {"on_each_member's_sign": {"agree": 2, "disagree": 0}, "on_each_pair's_order": {"agree": 1, "disagree": 0}, "mean_difference": -0.125, "mean_absolute_difference_as_percent_of_the_mean_size": 17.4, "mean_absolute_difference_in_changes_between_members_as_percent_of_their_mean_size": 8.3}, "rev-vdW-DF2 against RPA+rSE": {"on_each_member's_sign": {"agree": 2, "disagree": 0}, "on_each_pair's_order": {"agree": 1, "disagree": 0}, "mean_difference": -0.01, "mean_absolute_difference_as_percent_of_the_mean_size": 12.5, "mean_absolute_difference_in_changes_between_members_as_percent_of_their_mean_size": 30.0}, "RPBE-D3 against RPA+rSE": {"on_each_member's_sign": {"agree": 2, "disagree": 0}, "on_each_pair's_order": {"agree": 1, "disagree": 0}, "mean_difference": 0.0, "mean_absolute_difference_as_percent_of_the_mean_size": 12.5, "mean_absolute_difference_in_changes_between_members_as_percent_of_their_mean_size": 30.0}, "HSE06-D3 against RPA+rSE": {"on_each_member's_sign": {"agree": 2, "disagree": 0}, "on_each_pair's_order": {"agree": 1, "disagree": 0}, "mean_difference": -0.265, "mean_absolute_difference_as_percent_of_the_mean_size": 36.8, "mean_absolute_difference_in_changes_between_members_as_percent_of_their_mean_size": 15.0}, "ωB97M-V against RPA+rSE": {"on_each_member's_sign": {"agree": 2, "disagree": 0}, "on_each_pair's_order": {"agree": 1, "disagree": 0}, "mean_difference": -0.13, "mean_absolute_difference_as_percent_of_the_mean_size": 18.1, "mean_absolute_difference_in_changes_between_members_as_percent_of_their_mean_size": 0.0}}}]}